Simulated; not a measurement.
{"property": "local vibrational modes of a defect", "host": "zinc-blende GaSb", "formula": "GaSb", "defect": "Be on a site of Ga paired with Ga on a site of Sb", "symbol": "Be_Ga–Ga_Sb", "charge": "-1", "space_group_of_the_host": "F-43m", "series": ["Local modes of Be on a site of Ga paired with another defect, in zinc-blende GaSb", "Local modes of Be_Ga–Ga_Sb in zinc-blende GaSb, by charge", "Local modes of Be_Ga–Ga_Sb(-1) across hosts"], "method": "Every value is calculated by DFT, and not measured, in the plane-wave PAW program VASP 6.6.1, and is in the meta-GGA r²SCAN unless it's under another method's name. The cell has 64 sites, on the lattice of r²SCAN in our DFT code, with a shifted 2×2×2 k-mesh, a cutoff of 500 eV and the PAW files Be, Ga_d_GW and Sb_GW. Its charge has a uniform background, and its forces no correction for that. Each run began with a rough one in PBEsol, from neutral atoms, whose mismatch in charge can set off a BRMIX warning there. The form and spin that it starts from were the lowest at this charge in HSE06, in a search of many sites, shapes and spins in our DFT code, on an earlier build, in which this charge is stable for some Fermi levels. That leaves out states whose carrier spreads into the host's bands. Such a search misses a lower form in about 4% of cases. r²SCAN relaxed that start, and moved the light atom (Be#1) by ±0.02 Å along three axes. The other force constants began as the perfect supercell's in r²SCAN, with guessed springs for new bonds. Those that a local mode needs were then calculated, by further moves along it, until at least 95% of it lay along calculated moves. That analysis is by our own code. To compare methods, r²SCAN, the screened hybrid HSE06 and the GGAs PBEsol and RPBE were each set to relax the defect in a cell of 64 sites with one k-point, and to move it there along the highest of those modes, up to three (only the highest of a degenerate set), allowing for a small change in their shape. All keep that one lattice. Each method's own would change its values. There is no dispersion term, spin–orbit coupling, temperature or zero-point expansion of the lattice.", "lab_check": "For modes of heavier atoms, r²SCAN passed a check against 45 measured lines in semiconductors, with none in an oxide. It found no mode for one. Its harmonic values of the rest were 2.0% off on average and 9% at worst, and its changes between defects in one host were 8% off, with the right sign in 269 of the 270 that were over 3%. HSE06 was about 2% off, and PBEsol and RPBE 3 to 4% too low. Over both H and heavier atoms, 45 isotope shifts were 4.6% off. Most of the measured lines were read in abstracts, reviews and tables, and no mode in a gap of the host's bands was among them.", "known_error": "No larger cell was tried in this host. In silicon, a cell of this size with this k-mesh mostly gave wavenumbers up to 3% lower than one of 216 sites, and another structure for H beside Pt or Ag. Harder PAW files at 950 eV changed 115 defects' modes by 0.5% on average and 7% at most. Moving every atom changed three defects' by at most 0.2%. A mode near a band's edge can count as local in one cell and not in another, and one can be missed if it's weakly localised, above all in a gap, or if it lies mostly on a displaced neighbour. Under 1,000 cm⁻¹ HSE06's values, which come from its forces, are now and then rough. ", "definitions": "A local mode here lies outside the perfect crystal's phonon bands (over 1% above their top, or in a gap and 2.5% clear of them), and has at least 30% of its kinetic energy on the light atoms and their neighbours. The defect's other atoms may have modes of their own, which are given apart, and only where they were calculated and lie over 2% above the bands. The point group is that of the atoms within about 3 Å of the defect, to 0.05 Å. Modes that it makes degenerate are given as one, at their mean, since the cell's shape and its k-points can split them, and can lower the point group too. Wavenumbers are harmonic unless they're called anharmonic, and are for each element's commonest isotope. Whether a mode shows in infrared absorption or Raman scattering isn't calculated. A light atom's force constants and own wavenumbers are with every other atom held, along its three principal axes, and aren't lines of a spectrum. Its quartiles are those of the wavenumbers among which its kinetic energy along that axis is shared once all atoms move. Inside the host's bands these are rough, since they rest mostly on the perfect crystal's force constants, and are no sharp lines. A small v is a vacancy.", "notes": ["RPBE has no values, as by our test it relaxed to another structure, or put the unpaired electrons elsewhere."], "structure_in_r²SCAN": {"shape": "One Ga lies 0.40 Å from a 4-fold site of Sb, with 3 Ga at 2.43 Å. One Be lies 0.50 Å from a 4-fold site of Ga, with 3 Sb at 2.42 Å. Those two atoms are 3.56 Å apart.", "point_group": "C3v", "atoms_Å": {"Be#1": "0.000 0.000 0.000", "Sb#2": "1.778 -1.158 -1.158", "Sb#3": "-1.159 -1.158 1.776", "Sb#4": "-1.159 1.776 -1.158", "Ga#5": "2.055 2.056 2.055"}, "largest_force_left_eV/Å": 0.005}, "electrons_in_r²SCAN": {"net_spin_μB": 0, "least_gap_within_one_spin_at_the_k_point_eV": 0.52, "energies_of_other_net_spins_above_it_unrelaxed_with_64_sites_and_one_k_point_eV": {"2 μB": 0.91}}, "top_of_the_host's_phonon_bands_in_r²SCAN": "232 cm⁻¹, from the force constants of a perfect cell of 216 sites. Those lack the long-range field of the longest longitudinal optical waves, which may lie higher, or in a gap. Without that field a gap among the optical bands can also close, and a mode in it then isn't listed.", "local_modes": [{"r²SCAN_wavenumber_cm⁻¹": 507, "degeneracy": 2, "split_in_this_cell_into_cm⁻¹": [507, 507], "lies": "119% above the host's phonon bands", "shares_of_its_kinetic_energy": {"Be#1": 0.95}, "by_method_with_64_sites_and_one_k_point_cm⁻¹": {"r²SCAN": 501, "HSE06": 510, "PBEsol": 483}, "methods'_range_as_%_of_their_mean": 5.4}, {"r²SCAN_wavenumber_cm⁻¹": 254, "degeneracy": 1, "lies": "9% above the host's phonon bands", "shares_of_its_kinetic_energy": {"Be#1": 0.86}, "moves_for_a_longest_of_1": {"Be#1": "0.58 0.58 0.58"}, "changes_of_bonds_with_those_moves": {"Be#1–Sb#3": 0.16, "Be#1–Sb#4": 0.16, "Be#1–Sb#2": 0.16}, "direction_of_Be#1's_move": "0° from a ⟨111⟩ direction", "by_method_with_64_sites_and_one_k_point_cm⁻¹": {"r²SCAN": 250, "HSE06": 254, "PBEsol": 235}, "methods'_range_as_%_of_their_mean": 7.5}], "modes_above_the_bands_on_the_defect's_other_atoms": [{"r²SCAN_wavenumber_cm⁻¹": 269, "atom_with_the_largest_share": "Ga (47%), 3.6 Å from the nearest light atom, with Ga at 2.43 Å, Ga at 2.43 Å and Ga at 2.43 Å"}, {"r²SCAN_wavenumber_cm⁻¹": 268, "atom_with_the_largest_share": "Ga (47%), 3.6 Å from the nearest light atom, with Ga at 2.43 Å, Ga at 2.43 Å and Ga at 2.43 Å"}], "light_atoms_in_r²SCAN": [{"atom": "Be#1", "neighbours_Å": {"Sb#3": 2.417, "Sb#4": 2.417, "Sb#2": 2.417}, "principal_axes": [{"axis": "0.65 -0.75 0.10", "force_constant_eV/Å²": 8.16, "own_wavenumber_cm⁻¹": 496, "quartiles_cm⁻¹": [510, 510, 510]}, {"axis": "0.49 0.32 -0.81", "force_constant_eV/Å²": 8.16, "own_wavenumber_cm⁻¹": 496, "quartiles_cm⁻¹": [510, 510, 510]}, {"axis": "-0.58 -0.58 -0.58", "force_constant_eV/Å²": 1.98, "own_wavenumber_cm⁻¹": 244, "quartiles_cm⁻¹": [250, 250, 250]}]}], "bonds_by_method_with_64_sites_and_one_k_point_Å": {"mean from Be#1 to Sb#3, Sb#4 and Sb#2": {"r²SCAN": 2.416, "HSE06": 2.411, "PBEsol": 2.421}}, "host_crystal": {"primitive_cell_Å": ["3.0663 -3.0663 0.0000", "-3.0662 0.0000 -3.0659", "3.0663 3.0663 0.0000"], "supercell_matrices": {"64 sites": [[2, 4, 2], [2, 0, 2], [2, 0, -2]]}}, "run_times": ["r²SCAN relaxation, force constants and local modes, in VASP, in the small cell, on a 2×2×2 k-mesh (64 atoms): 4,952 s on 32 vCPUs (Intel Xeon).", "r²SCAN relaxation and displacements, in VASP, in the small cell (64 atoms): 1,218 s on 16 vCPUs (Intel Xeon).", "HSE06 relaxation and displacements, in VASP, in the small cell (64 atoms): 2,231 s on 32 vCPUs (AMD EPYC).", "PBEsol relaxation and displacements, in VASP, in the small cell (64 atoms): 602 s on 16 vCPUs (Intel Xeon).", "RPBE relaxation and displacements, in VASP, in the small cell (64 atoms): 795 s on 16 vCPUs (AMD EPYC).", "r²SCAN single point at another spin, in VASP, in the small cell (64 atoms): 274 s on 32 vCPUs (AMD EPYC)."]}